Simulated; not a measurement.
{"formula": "TiTe2", "space_group": "R-3m", "property": "Bader charges", "method": {"name": "r²SCAN+rVV10, with Bader's analysis of the density", "program": "our DFT code", "known_error": "In our tests on over 100 crystals, our DFT code's and VASP's mean charges of an element differed by 0.01 e in the median, and by about 0.3 e at most, in perchlorates, where our DFT code's match a calculation with all the electrons."}, "notes": ["A Bader charge is not an oxidation state: in a salt it's usually smaller, and in an alloy it also counts how the atoms share the space.", "Our own script averages the atoms' charges, and gives any maximum of the density on a bond between two like atoms of a non-metal or metalloid to those atoms.", "Electrons between the atoms, as in an electride, count as an atom's unless the density has a maximum there.", "The values leave out spin–orbit coupling."], "caution": "The crystal's structure or ground state is in some doubt; see the notes after the results.", "structure": {"cell": {"a": 3.765, "c": 22.284}, "sites": [["Ti", "3a", 0, 0, 0], ["Te", "6c", 0, 0, 0.4101]], "relaxed_in": "r²SCAN+rVV10", "starting_structure": "a guess, made by putting other elements into another crystal's structure, and relaxing or resizing it with learned potentials"}, "values": {"mean_charges_e": {"Ti": 1.49, "Te": -0.74}, "mean_basin_volumes_Å3": {"Ti": 10.9, "Te": 40.1}}, "ground_state": {"method": "r²SCAN+rVV10", "program": "our DFT code", "energy_above_hull_meV_per_atom": 39, "magnetic_order": "none"}, "notes_on_the_results": {"notes": ["The remaining notes are on the crystal's structure and ground state.", "The crystal's relaxation moved far from the starting structure.", "The crystal lies 39 meV per atom above another structure of this formula, in space group P-3m1."]}, "run_times": {"this_property": ["Our DFT code, r²SCAN+rVV10 single point with Bader charges (3 atoms, 2,700 k-points): 17 s on 4 vCPUs (AMD EPYC)."]}}